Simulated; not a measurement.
{"formula": "Sc3Ru2Ir", "space_group": "P-3m1", "property": "Bader charges", "method": {"name": "r²SCAN, with Bader's analysis of the density", "program": "our DFT code", "known_error": "In our tests on over 100 crystals, our DFT code's and VASP's mean charges of an element differed by 0.01 e in the median, and by about 0.3 e at most, in perchlorates, where our DFT code's match a calculation with all the electrons."}, "notes": ["Sites are numbered by element in the order of the structure's list, and are given only where an element's atoms differ by 0.05 e or more.", "A Bader charge is not an oxidation state: in a salt it's usually smaller, and in an alloy it also counts how the atoms share the space.", "Our own script averages the atoms' charges, and gives any maximum of the density on a bond between two like atoms of a non-metal or metalloid to those atoms.", "Electrons between the atoms, as in an electride, count as an atom's unless the density has a maximum there.", "The values leave out spin–orbit coupling."], "caution": "The crystal's structure or ground state is in some doubt; see the notes after the results.", "structure": {"cell": {"a": 4.522, "c": 11.068}, "sites": [["Sc", "2c", 0, 0, 0.2479], ["Sc", "2d", "1/3", "2/3", 0.0816], ["Sc", "2d", "1/3", "2/3", 0.5837], ["Ru", "1a", 0, 0, 0], ["Ru", "1b", 0, 0, 0.5], ["Ru", "2d", "1/3", "2/3", 0.8322], ["Ir", "2d", "1/3", "2/3", 0.3339]], "relaxed_in": "r²SCAN", "starting_structure": "a guess, made by putting other elements into another crystal's structure, and relaxing or resizing it with learned potentials"}, "values": {"mean_charges_e": {"Sc": 1.53, "Ru": -1.35, "Ir": -1.9}, "charges_of_unlike_sites_e": {"Ru1": -1.51, "Ru2": -1.17, "Ru3": -1.35}, "mean_basin_volumes_Å3": {"Sc": 9.8, "Ru": 21.9, "Ir": 24.8}}, "ground_state": {"method": "r²SCAN", "program": "our DFT code", "energy_above_hull_meV_per_atom": 0, "magnetic_order": "none"}, "notes_on_the_results": {"notes": ["The remaining notes are on the crystal's structure and ground state.", "Learned potentials relaxed some other structures of this formula and put them higher, and DFT didn't calculate them, so one may still be lower."]}, "run_times": {"this_property": ["Our DFT code, r²SCAN single point with Bader charges (12 atoms, 605 k-points): 32 s on 4 vCPUs (AMD EPYC)."]}}